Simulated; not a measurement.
{"formula": "Ta5Ru6Pd", "space_group": "Immm", "property": "plasma frequency and Fermi velocity", "method": {"name": "r²SCAN", "program": "The DFT code and BoltzTraP2 26.3.1", "known_error": "In our tests on 28 metals, its plasma frequencies missed the measured ones by 13% in the median and were mostly too high, most of all in the magnets Fe and FeSn, at 1.7 and 2.6 times the measured."}, "notes": ["BoltzTraP2 interpolated the bands from 3306 irreducible k-points. The sums over the Fermi surface are at 300 K, without spin–orbit coupling. The plasma frequency is Drude's, unscreened. All electrons are taken to have one mean free path λ, which isn't calculated. Correlations that make electrons heavier are left out."], "values": {"plasma_frequency_eV": 2.41, "rms_fermi_velocity_1e5_m_per_s": 2.63, "resistivity_times_mean_free_path_1e-16_ohm_m2": 24.3, "lowest_plasma_frequency_eV": 2.03, "highest_plasma_frequency_eV": 2.96, "resistivity_times_mean_free_path_along_best_axis_1e-16_ohm_m2": 14.9, "resistivity_times_mean_free_path_along_worst_axis_1e-16_ohm_m2": 36.1}, "structure": {"cell": {"a": 4.318, "b": 6.704, "c": 12.855}, "sites": [["Ta", "2a", 0, 0, 0], ["Ta", "4i", 0, 0, 0.3545], ["Ta", "4j", 0.5, 0, 0.177], ["Ru", "4h", 0, 0.2775, 0.5], ["Ru", "8l", 0, 0.2322, 0.1702], ["Pd", "2d", 0.5, 0, 0.5]], "relaxed_in": "r²SCAN", "starting_structure": "a guess, made by putting other elements into a known structure and scaling its cell"}, "ground_state": {"method": "r²SCAN", "program": "dft", "energy_above_hull_meV_per_atom": 30, "magnetic_order": "none"}, "notes_on_the_results": {"notes": ["The plasma frequency is 2.96 eV along b, 2.13 along a and 2.03 along c, with a root mean square of 2.41. On their own k-mesh, these sums have 0.50 states per eV and atom at the Fermi level.", "The resistivity times λ is 14.9 × 10⁻¹⁶ Ω m² along b, 34.5 along a and 36.1 along c, with a harmonic mean of 24.3."]}, "run_times": {"this_property": ["r²SCAN single point with band energies, 13 runs (12 atoms, 243 k-points): from 9 s (bands at 77 k-points) to 30 s (bands at 827 k-points) on 16 vCPUs (AMD EPYC), summing to 5.1 min.", "BoltzTraP2, band interpolation and Boltzmann transport, 4 runs (12 atoms, 8 bands): from 5 s (77 irreducible k-points) to 14 s (1,272 irreducible k-points) on 4 vCPUs (AMD EPYC), summing to 30 s.", "BoltzTraP2, band interpolation and Boltzmann transport (12 atoms, 8 bands, 3,306 irreducible k-points): 35 s on 32 vCPUs (AMD EPYC).", "Together these used 1.7 vCPU-hours."]}}